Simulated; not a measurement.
{"formula": "LaMn2GeC", "space_group": "Cmcm", "property": "orbital make-up of the electronic states", "method": {"name": "r²SCAN, with Löwdin's projections of the states", "program": "our DFT code", "known_error": "In our tests on 61 crystals, our DFT code and VASP agreed within 0.05 eV on a centre and 1 point on a share nine times in ten, but another choice of orbitals often changes a share by 10 to 60% of itself, and typically moves a centre by 0.1 eV, or by 0.3 for an early metal's d and 0.7 for a metal's p."}, "notes": ["Our DFT code projects the states on free atoms' orbitals, made orthogonal by Löwdin's method, and our own script averages over energy, so counts and shares are approximate.", "A shell's centre is the mean energy of the middle 80% of its filled states, over all its element's atoms, and its marks are the means around their 10% and 90% points. Its count includes its share of the bonds, so a formally empty shell has one too.", "Energies are from the Fermi level, and states are counted down to −12 eV, or −17 for La 5d, Ge 4s, Ge 4p and C 2p. A shell may have gaps between its marks, so its centre is a mean and needn't be a level. Weight in a distant band can pull a mark far out, and the centre too.", "Densities of states are of both spins, and are converged to about 5%, except beside narrow peaks and in dips. Those at the Fermi level are averaged over about 0.1 eV, so beside a steep edge they take in its tail.", "The rest of the states lies in shells that aren't named, such as most elements' outer s, or in no orbital, as between the atoms. Most metals' empty p shells aren't projected on, so their neighbours' counts and shares take in part of that weight.", "The d shell of La is wide enough to take in part of the neighbours' states, so its weight in the filled states and at the Fermi level can be too high.", "The f shell of La is empty in the free atom, so its count is mixed in from other states, and its weight in the filled states and at the Fermi level depends much on the projection.", "The remaining notes are on the crystal's structure and ground state.", "r²SCAN can give a metal moments that are too large, or that the real one lacks, and can choose the wrong order."], "values": {"filled_shells": {"La 5d": {"electrons_per_atom": 2.2, "centre_eV": null, "lower_mark_eV": null, "upper_mark_eV": -0.6}, "La 4f": {"electrons_per_atom": 0.2, "centre_eV": -1.66, "lower_mark_eV": -5.9, "upper_mark_eV": -0.3}, "Mn 3d": {"electrons_per_atom": 5.6, "centre_eV": -2.68, "lower_mark_eV": -4.0, "upper_mark_eV": -0.7}, "Ge 4s": {"electrons_per_atom": 1.5, "centre_eV": -8.96, "lower_mark_eV": -9.7, "upper_mark_eV": -5.7}, "Ge 4p": {"electrons_per_atom": 3.3, "centre_eV": -2.86, "lower_mark_eV": -4.9, "upper_mark_eV": -0.9}, "C 2p": {"electrons_per_atom": 3.4, "centre_eV": -2.38, "lower_mark_eV": -4.6, "upper_mark_eV": -0.7}}, "states_at_the_fermi_level_per_eV_per_atom": 0.47, "mean_states_per_eV_per_atom_in_ranges_from_the_fermi_level": {"−1.5 to 0 eV": 0.8, "−0.3 to 0 eV": 0.44, "0 to 0.3 eV": 0.41, "0 to 1.5 eV": 0.46}, "shares_at_the_fermi_level_percent": {"Mn 3d": 55, "Ge 4p": 16, "C 2p": 12, "La 5d": 8, "La 4f": 3, "Ge 4s": 1, "the rest": 5}, "states_at_the_fermi_level_per_eV_per_atom_of_its_element": {"La 5d": 0.18, "La 4f": 0.079, "Mn 3d": 0.64, "Ge 4s": 0.027, "Ge 4p": 0.38, "C 2p": 0.28}}, "structure": {"cell": {"a": 3.897, "b": 11.485, "c": 7.539}, "sites": [["La", "4c", 0, 0.4561, 0.25], ["Mn", "8f", 0, 0.1639, 0.0542], ["Ge", "4c", 0, 0.7327, 0.25], ["C", "4a", 0, 0, 0]], "relaxed_in": "r²SCAN", "starting_structure": "a guess, made by putting other elements into a structure that a learned potential had relaxed, and scaling its cell"}, "ground_state": {"method": "r²SCAN", "program": "our DFT code", "energy_above_hull_meV_per_atom": 59, "magnetic_order": "antiferromagnetic"}, "notes_on_the_results": {"notes": ["Part of La 5d lies far down, among the s bands, which pull its lower mark down to −9.4 eV, and can pull its centre too, which comes out at −2.88 eV, so neither is given as a value.", "Within 1.5 eV of the Fermi level the density of states, per eV and atom and averaged over about 0.1 eV, is highest (1.15) at −1.45 eV. It stays above half of that from −1.73 to −0.23 eV, which reaches beyond those 1.5 eV. Within 1.5 eV of the Fermi level it is lowest (0.24) at +0.30 eV."]}, "run_times": {"this_property": ["Our DFT code, r²SCAN single point with density of states (10 atoms, 500 k-points, 2,916-point k-mesh for the density of states, spin-polarised): 2.4 min on 16 vCPUs (AMD EPYC)."]}}